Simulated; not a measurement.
{"formula": "CsCdCmSe3", "space_group": "Cmcm", "property": "magnetic ground state among collinear orders", "method": {"name": "r²SCAN+rVV10", "program": "dft", "known_error": "On compounds of Ce, Yb and the actinides in our tests, it told rightly whether a magnet has a net moment or is an antiferromagnet in 29 of 41, and gave moments to 30 of 43 that have no magnetic order."}, "notes": ["The moments are spins alone, and a site's is that within a sphere whose radius is about 0.4 of its atom's shortest bond.", "The values with spin–orbit coupling rest on a further run, with no atom moved and the spins started along c. All the others leave it out.", "Nearly all the compounds of Cm from which the hull is built are copies of like elements' compounds, so a missing competing phase is likelier than usual.", "The gap in r²SCAN+rVV10 is typically 20 to 30% too narrow, by our tests.", "With spin–orbit coupling a gap in r²SCAN+rVV10 is usually too narrow, so it needn't be nearer the real one than the gap without."], "caution": "Some of these results are doubtful; see the notes after them.", "values": {"magnetic_order": "antiferromagnetic", "kind_of_order_is_decided_in_this_method": true, "net_moment_μB_per_formula_unit": 0.0, "site_moments_μB": {"Cm": [6.76, -6.76]}, "with_spin_orbit": {"sizes_of_spin_moments_μB": {"Cm": 6.59}}, "without_it_on_the_same_k_points": {"sizes_of_spin_moments_μB": {"Cm": 6.76}}, "list_of_orders": [{"order": "the ground state's order (spins opposed in all of the Cm–Cm pairs at 4.31 Å, all at 5.62 Å and half at 8.18 Å)", "energy_meV_per_magnetic_atom": -7.6}, {"order": "spins opposed in all of the Cm–Cm pairs at 4.31 Å, half at 5.62 Å and half at 8.18 Å", "energy_meV_per_magnetic_atom": -6.6}, {"order": "spins opposed in all of the Cm–Cm pairs at 4.31 Å, none at 5.62 Å and half at 8.18 Å", "energy_meV_per_magnetic_atom": -5.7}, {"order": "spins opposed in none of the Cm–Cm pairs at 4.31 Å, all at 5.62 Å and none at 8.18 Å", "energy_meV_per_magnetic_atom": -2.2}, {"order": "parallel spins", "energy_meV_per_magnetic_atom": 0}]}, "structure": {"cell": {"a": 4.312, "b": 15.789, "c": 11.235}, "sites": [["Cs", "4c", 0, 0.2577, 0.25], ["Cd", "4c", 0, 0.5425, 0.25], ["Cm", "4a", 0, 0, 0], ["Se", "4c", 0, 0.9404, 0.25], ["Se", "8f", 0, 0.3772, 0.5481]], "relaxed_in": "r²SCAN+rVV10", "starting_structure": "a guess, made by putting other elements into another crystal's structure, with its cell estimated from like compounds, by learned potentials and a fit to DFT's volumes"}, "ground_state": {"method": "r²SCAN+rVV10", "program": "dft", "energy_above_hull_meV_per_atom": 0}, "notes_on_the_results": {"notes": ["By their coarse meshes of k-points, the list's energies can be several meV off.", "Spins are opposed in all of the Cm–Cm pairs at 4.31 Å and in all at 5.62 Å. The spins form alternating (112) layers, 3.3 Å apart. The pairs that Se bridges at over 140° are Cm–Se–Cm at 5.62 Å (143°), all opposed.", "This is the lowest state found from nine collinear starts. The list's distances and energies, per Cm, are from rougher runs with fewer k-points, on the structure relaxed from parallel spins. With the full k-points, and relaxed only where that promised a gain, this state lies 6.5 meV per Cm below parallel spins. Relaxing this order promised next to no gain, so its structure is the one to which the parallel start relaxed. The list leaves out further states, from −2.1 up.", "The ground state's band edges weren't searched for again with spin–orbit coupling, so its gap with that may be too wide."]}}